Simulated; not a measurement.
{"formula": "Ba6Sr8Ni", "space_group": "R-3", "property": "altermagnetism and spin splitting", "method": {"name": "r²SCAN", "program": "dft", "known_error": "Its classing of a given order agreed with a second analysis for all 137 antiferromagnets in our tests, so it is as sure as the calculated order and structure."}, "notes": ["In the calculated order, spins are opposed in all of the Ni–Ni pairs at 9.88 Å and in none at 11.74 Å. The real crystal's pattern can be another.", "The remaining notes are on the crystal's structure and ground state.", "r²SCAN can give a metal moments that are too large, or that the real one lacks, and can choose the wrong order."], "structure": {"cell": {"a": 11.739, "c": 21.554}, "sites": [["Ba", "18f", 0.048, 0.2404, 0.416], ["Sr", "6c", 0, 0, 0.247], ["Sr", "18f", 0.0508, 0.2285, 0.9198], ["Ni", "3a", 0, 0, 0]], "relaxed_in": "r²SCAN", "starting_structure": "a guess, made by putting other elements into another crystal's structure, and relaxing or resizing it with learned potentials"}, "values": {"is_altermagnet": false, "largest_spin_moment_within_a_sphere_μB": 0.29}, "ground_state": {"method": "r²SCAN", "program": "dft", "energy_above_hull_meV_per_atom": 17, "magnetic_order": "antiferromagnetic"}, "notes_on_the_results": {"notes": ["It isn't an altermagnet, since a translation takes one spin's atoms to the other's, which makes the two spins' bands the same at every k-point. None of the orders that were searched is one."]}}